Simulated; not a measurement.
{"film": "amorphous In–Zn oxide (In:Zn = 5:1)", "defect": "one added O", "series": "Added O atoms in amorphous In–Zn oxide (In:Zn = 5:1), from site to site", "method": "Plane-wave PAW DFT in our DFT code, at the one k-point (¼, ¼, ¼) and at the film's own fixed lattice. r²SCAN found the structures, with the middle of a smooth cutoff at 330 eV in the searches and then at 540 eV. HSE06, DD-PBE0 and HISS are single points at those structures, at 510 eV. DD-PBE0 has 1/ε∞ = 0.244 of exact exchange, by the film's calculated ε∞, and HISS is a double range-separated hybrid. An even number of electrons was relaxed without spin, and then tested for a lower magnetic state in r²SCAN, but in the hybrids only at a peroxide's saddles with a narrow gap. \"HSE06, relaxed\" is no single point, but has each structure converged again in HSE06. At each charge DFT relaxed starting structures about the site. Where a first round of those gave a form of the wanted sort, with an even number of electrons, a learned potential proposed more. The lowest form of that sort was taken, which needn't be the lowest in the cell. Where hops were searched, it then settled, step by step, into any lower minimum that it reaches with its charge kept, either over less than 0.2 eV or, if that minimum is no hop away, by a way no higher than its lowest hop. The film wasn't annealed about it. At −2 the added O is an oxide ion like the rest, and is taken to be the one that is left over when all O are matched to the perfect film's sites by the least movement. At 0 two O are bonded, as a peroxide. The first starts lay within about 3.5 Å of the chosen O, and were followed wherever they relaxed to. The charge −1, which has one hole within 4.2 Å of the added O, was searched from their forms. A single hole counts as trapped if two atoms have at least 0.45 of its spin in r²SCAN, by Hirshfeld's moments. r²SCAN tends to spread a hole, and to distort the film too little about it. It may find none where a hybrid would, and the hybrids' single points may bind one too weakly. That, or a missed form, would make the correlation energy U too low. So a hole was also relaxed in HSE06 directly, with the metals pushed back from one O near the defect, and the spin set there. It began from r²SCAN's lowest minimum, or from the form with no hole, and r²SCAN's starts may include its result. In \"HSE06, relaxed\", levels and comparisons between sites take the lower of the two forms, unless that hole went over 4.2 Å away. Where it's over 0.1 eV the lower, those comparisons leave out the other methods' values that involve this charge, as a film's means always do. They leave out those values in every method where HSE06's hole didn't stay at the defect, and r²SCAN's lies over 0.2 eV above one that spread or went elsewhere. A hop moves the defect by over 1.5 Å, or changes which anions are bonded to each other. It keeps its charge all the way, and in r²SCAN has a barrier back of at least 0.15 eV. Ways on which the charge leaves for a band weren't aimed at, and don't count. An oxide ion often moves by pushing on the next, so any O within 3 Å of it may make that move. But where the spare's own place moves no more than 1.5 Å, it's called a rearrangement, and isn't ranked among the ion's hops. A peroxide's paths were searched without spin, so a lower one on which its two holes part would be missed. A hop's barrier is r²SCAN's highest saddle over the start, with no zero-point energy or correction for images. Where it has several, those within 0.1 eV of that one were tested too, and some lower ones, as where its prefactor is large. So was every saddle at which a peroxide's bond is over 1.6 Å long, or shared with a third O, as the hybrids raise those. Its rate adds the waiting time over any of them that lengthens the wait by a quarter or more in some method. An untested one may still be the slowest. A rate is along that one way, and counts no time in any minimum but the start. A hop's end may fall further. A single hop may be undone, so these aren't the activation energies of diffusion. Climbing-image nudged elastic bands (NEBs) ran towards the likeliest neighbouring minima. A saddle was sought at each hump, and any that converged was relaxed down both sides, until saddles, or NEBs with no hump, joined the two ends, or a few rounds had run. The lowest hops found are given, with each sort of end in turn. Rates are from harmonic transition-state theory with quantum modes and no thermal expansion, times Skodje and Truhlar's tunnelling factor for a parabolic barrier. A prefactor is one saddle's rate divided by exp(−barrier/kT), so it includes the zero-point energy, which the barrier leaves out. Every method's rate has r²SCAN's prefactor, in which any other mode within 15 cm⁻¹ of zero counts as 15. The modes are the whole cell's, at the lower cutoff. Structures and charges are r²SCAN's. A way that was still unjoined after a few rounds of NEBs was dropped, unless those put it under every joined hop, in which case more were run. In, Ga and Zn count as bonded to O, F or N within 2.65, 2.35 and 2.5 Å, and to Cl within 0.35 more. Two anions are bonded within 2.1 Å, or 2.3 with Cl. A metal's count of O leaves out an added O₂. Its bond to O is broken or made if it passes that length by 0.15 Å on both sides.", "film's_making": "The film is modelled by 7 cubic, periodic and stoichiometric cells of 174 atoms, with no surface and no hydrogen of their own. A learned potential cooled each from a melt, at 30 K/ps from 1,900 to 700 K, at no pressure. Most compositions were cooled more slowly, but those like this one then tend to crystallise. 1 more of this film's cells was dropped for beginning to crystallise. r²SCAN relaxed the cells to zero pressure, though a cube keeps a shear stress of about 1 GPa, and aged them: it put a vacancy (neutral, and +2) or a proton at each O, or a hydride beside each metal atom, relaxed, undid that and relaxed again, and kept any form that was over 0.04 eV lower with no O–O or metal–metal bond. A wider search can still find lower ones. A sputtered or ALD film isn't made so, and its structure may differ.", "known_errors": "At 14 sites of seven such defects in two compositions, r²SCAN's search was repeated with about twice the starts and paths. Two, of F and Cl in an O's place, found lower starts and hadn't ended. Of the others' 14 lowest barriers, eight stayed within 0.05 eV, and six fell, by 3 to 23%, so a lower hop is often missed. Converged again in cells four times as large, in r²SCAN at the lower cutoff, 13 barriers moved by 0.06 eV (root mean square; 4% of their mean), and one of them by about 20%. Another, which moves 26 atoms, didn't converge there. At the same structures, 94 r²SCAN barriers, none of them O₂'s, differed in VASP by 0.05 eV (root mean square; 4% of their mean), and the oxide ion's by 9%. Against the RPA at the same structures, 131 barriers of F, Cl, N₂ and the oxide ion differed by 8% in r²SCAN, 4% in HSE06, 5% in DD-PBE0 and 14% in HISS (root mean squares, over their mean of 1.3 eV). But 31 of a peroxide were on average 5% under the RPA's in r²SCAN, and 28% over it in HSE06, 33% in DD-PBE0 and 55% in HISS. These defects' prefactors weren't tested, and nor was the harmonic approximation.", "lab_check": "We know of no measured barrier or rate that is surely this defect's, so these values are unchecked.", "cell": {"atoms": "In60 Zn12 O102", "side_Å": 13.24, "film's_density_g/cm³": 6.63}, "site": "cell 3, site 139, an O that was chosen at random, apart from its cell's others, though its defect then led to a lower form of the cell", "charges": [{"charge": "−2", "start": {"it_is": "an oxide ion", "its_anions": [{"atom": "O", "its_metals_(and_how_many_O_each_has)": "Zn at 2.04 Å (5 O), In at 2.12 Å (6 O), In at 2.15 Å (6 O), In at 2.18 Å (6 O)", "Bader_charge_e": -1.29}]}, "other_charges'_lowest_forms,_with_electrons_at_the_conduction_edge": {"0": {"away_Å": 5.1, "over_this_start,_with_that_move_but_no_barrier_eV": {"r²SCAN": 0.5, "HSE06": 0.61, "DD-PBE0": 1.18, "HISS": 1.41, "HSE06, relaxed": 0.72}}, "−1": {"away_Å": 0.5, "over_this_start,_with_that_move_but_no_barrier_eV": {"r²SCAN": 0.56, "HSE06": 0.91, "DD-PBE0": 1.19, "HISS": 1.54, "HSE06, relaxed": 0.94}}}, "search": "43 relaxations at neighbouring places, 30 NEBs and 28 saddles, some of which may be the same", "hops": [{"hop": "the spare oxide ion moves on", "the_spare's_place_moves,_whichever_O_takes_it,_by_Å": 2.4, "saddles_on_the_way": 3, "film's_change": {"furthest_move": "O by 2.40 Å", "move_over_0.5_Å": "9 O and 3 In", "bonds_broken": "8 In–O and 1 Zn–O", "bonds_made": "10 In–O and 2 Zn–O"}, "saddle": {"its_unstable_mode_moves_most": "O", "moving_O's_metals": "In at 2.04 Å (6 O), In at 2.14 Å (6 O), In at 2.41 Å (6 O)", "atoms_within_3.5_Å_of_the_moving_O_xyz": "O 0.00 0.00 0.00; In -1.55 -0.11 1.31; In -0.60 1.19 -1.67; In 2.39 -0.04 0.34; O 1.91 1.39 -1.13; O -0.87 2.08 1.63; O 1.97 -1.99 -0.31; In 1.14 2.54 0.55; O 0.13 -0.61 -2.78; In 0.29 -2.39 -1.58; O -0.40 -1.47 2.60; O -2.40 -1.85 0.45; In 0.94 -2.69 1.48; O -0.45 3.16 -0.79; O -2.61 0.58 -1.98; O 2.27 -1.01 2.27", "imaginary_wavenumber_cm⁻¹": 81}, "end": {"it_is": "an oxide ion", "its_anions": [{"atom": "O", "its_metals_(and_how_many_O_each_has)": "In at 2.01 Å (6 O), In at 2.09 Å (6 O), In at 2.21 Å (6 O)", "Bader_charge_e": -1.28}]}, "end_over_the_start_eV": {"r²SCAN": -0.1, "HSE06": -0.06, "DD-PBE0": -0.05, "HISS": 0.06, "HSE06, relaxed": -0.07}, "barrier_eV": {"r²SCAN": 0.32, "HSE06": 0.34, "DD-PBE0": 0.35, "HISS": 0.45, "HSE06, relaxed": 0.33}, "barrier's_range_across_methods": {"eV": 0.13, "percent_of_their_mean": 35}, "zero-point_change_eV": -0.05, "other_saddles_that_slow_it": [{"over_r²SCAN's_highest_eV": {"r²SCAN": -0.01, "HSE06": -0.05, "DD-PBE0": -0.05, "HISS": -0.11}, "imaginary_wavenumber_cm⁻¹": 29, "zero-point_change_eV": -0.02, "prefactor_THz": {"100 °C": 6.9, "250 °C": 6.5, "400 °C": 6.4}}], "rates": {"100 °C": {"prefactor_THz": 38.0, "log10_of_the_rate_per_second": {"r²SCAN": 8.6, "HSE06": 8.6, "DD-PBE0": 8.5, "HISS": 7.4, "HSE06, relaxed": 8.7}, "range_in_decades": 1.3}, "250 °C": {"prefactor_THz": 33.0, "log10_of_the_rate_per_second": {"r²SCAN": 9.7, "HSE06": 9.8, "DD-PBE0": 9.7, "HISS": 9.0, "HSE06, relaxed": 9.8}, "range_in_decades": 0.8}, "400 °C": {"prefactor_THz": 31.0, "log10_of_the_rate_per_second": {"r²SCAN": 10.4, "HSE06": 10.4, "DD-PBE0": 10.4, "HISS": 9.9, "HSE06, relaxed": 10.5}, "range_in_decades": 0.6}}, "notes": ["Its rates count the other saddle given too, while the barrier and the prefactor beside them are those of r²SCAN's highest alone. A height over it is from single points at both saddles, as the search left them, with spin tested only at a narrow gap. Relaxed HSE06 takes HSE06's."]}, {"hop": "the spare oxide ion moves on", "the_spare's_place_moves,_whichever_O_takes_it,_by_Å": 2.43, "saddles_on_the_way": 4, "film's_change": {"furthest_move": "O by 1.65 Å", "move_over_0.5_Å": "12 O and 1 Zn", "bonds_broken": "9 In–O and 1 Zn–O", "bonds_made": "10 In–O and 3 Zn–O"}, "saddle": {"its_unstable_mode_moves_most": "O", "moving_O's_metals": "In at 2.01 Å (5 O), In at 2.06 Å (5 O), In at 2.12 Å (5 O)", "atoms_within_3.5_Å_of_the_moving_O_xyz": "O 0.00 0.00 0.00; In 1.62 0.92 -0.77; In -0.98 0.65 1.68; In -0.29 -2.05 -0.41; O -0.17 -1.93 1.75; O 1.19 -1.50 -1.87; O -1.49 2.35 0.12; O -2.66 -0.25 0.84; In -2.59 0.69 -0.99; In 1.90 -1.31 1.91; O 2.93 0.28 0.83; O -1.58 -0.46 -2.59; O 0.50 1.90 2.49; O 0.85 1.37 -2.75; O 1.16 3.04 -0.43", "imaginary_wavenumber_cm⁻¹": 83}, "end": {"it_is": "an oxide ion", "its_anions": [{"atom": "O", "its_metals_(and_how_many_O_each_has)": "In at 2.07 Å (5 O), In at 2.14 Å (6 O), In at 2.17 Å (6 O), In at 2.62 Å (6 O)", "Bader_charge_e": -1.27}]}, "end_over_the_start_eV": {"r²SCAN": 0.34, "HSE06": 0.47, "DD-PBE0": 0.47, "HISS": 0.71, "HSE06, relaxed": 0.49}, "barrier_eV": {"r²SCAN": 0.66, "HSE06": 0.66, "DD-PBE0": 0.66, "HISS": 0.8, "HSE06, relaxed": 0.66}, "barrier's_range_across_methods": {"eV": 0.14, "percent_of_their_mean": 20}, "zero-point_change_eV": -0.05, "other_saddles_that_slow_it": [{"over_r²SCAN's_highest_eV": {"r²SCAN": -0.05, "HSE06": 0.02, "DD-PBE0": 0.01, "HISS": 0.08}, "imaginary_wavenumber_cm⁻¹": 88, "zero-point_change_eV": -0.06, "prefactor_THz": {"100 °C": 26.0, "250 °C": 22.0, "400 °C": 20.0}}], "rates": {"100 °C": {"prefactor_THz": 42.0, "log10_of_the_rate_per_second": {"r²SCAN": 4.6, "HSE06": 4.1, "DD-PBE0": 4.1, "HISS": 1.6, "HSE06, relaxed": 4.1}, "range_in_decades": 3.0}, "250 °C": {"prefactor_THz": 38.0, "log10_of_the_rate_per_second": {"r²SCAN": 7.0, "HSE06": 6.7, "DD-PBE0": 6.7, "HISS": 4.9, "HSE06, relaxed": 6.7}, "range_in_decades": 2.2}, "400 °C": {"prefactor_THz": 36.0, "log10_of_the_rate_per_second": {"r²SCAN": 8.4, "HSE06": 8.1, "DD-PBE0": 8.1, "HISS": 6.7, "HSE06, relaxed": 8.1}, "range_in_decades": 1.7}}, "notes": ["Its rates count the other saddle given too, while the barrier and the prefactor beside them are those of r²SCAN's highest alone. A height over it is from single points at both saddles, as the search left them, with spin tested only at a narrow gap. Relaxed HSE06 takes HSE06's.", "Much of the cell rearranges on the way, so its barrier and prefactor may depend strongly on the cell's size."]}], "barriers_of_the_other_hops_that_were_found,_in_r²SCAN_at_the_lower_cutoff_eV": [0.98, 1.15, 1.73], "notes": ["While its hops were searched, it settled 0.10 eV under the first search's lowest form, in r²SCAN, and they start from there.", "r²SCAN's search also met a minimum 0.68 eV under the start, with the defect 2.1 Å away and 12 of the atoms moved by over 0.5 Å."]}, {"charge": "0", "start": {"it_is": "a peroxide ion", "bonds": ["O–O at 1.481 Å"], "its_anions": [{"atom": "O", "its_metals_(and_how_many_O_each_has)": "In at 2.12 Å (5 O), In at 2.19 Å (6 O)", "Bader_charge_e": -0.73}, {"atom": "O", "its_metals_(and_how_many_O_each_has)": "In at 2.18 Å (6 O), In at 2.42 Å (6 O)", "Bader_charge_e": -0.71}]}, "other_charges'_lowest_forms,_with_electrons_at_the_conduction_edge": {"−1": {"away_Å": 5.0, "over_this_start,_with_that_move_but_no_barrier_eV": {"r²SCAN": 0.06, "HSE06": 0.3, "DD-PBE0": 0.01, "HISS": 0.13, "HSE06, relaxed": 0.22}}, "−2": {"away_Å": 5.1, "over_this_start,_with_that_move_but_no_barrier_eV": {"r²SCAN": -0.5, "HSE06": -0.61, "DD-PBE0": -1.18, "HISS": -1.41, "HSE06, relaxed": -0.72}}}, "search": "36 relaxations at neighbouring places, 14 NEBs and 21 saddles, some of which may be the same", "hops": [{"hop": "the O–O bond passes to another pair of O", "saddles_on_the_way": 1, "film's_change": {"furthest_move": "O by 1.63 Å", "move_over_0.5_Å": "4 O and 1 In", "bonds_broken": "2 In–O", "bonds_made": "2 In–O and 1 Zn–O"}, "saddle": {"its_unstable_mode_moves_most": "O", "bonds": ["O–O at 2.004 Å", "O–O at 1.911 Å"], "its_anions": [{"atom": "O", "its_metals_(and_how_many_O_each_has)": "In at 2.11 Å (5 O), In at 2.19 Å (6 O), In at 2.27 Å (6 O)", "Bader_charge_e": -1.07}, {"atom": "O", "its_metals_(and_how_many_O_each_has)": "In at 2.11 Å (6 O), In at 2.17 Å (6 O), In at 2.24 Å (6 O)", "Bader_charge_e": -1.0}, {"atom": "O", "its_metals_(and_how_many_O_each_has)": "In at 2.17 Å (6 O), In at 2.22 Å (6 O)", "Bader_charge_e": -0.68}], "moving_O's_metals": "In at 2.17 Å (6 O), In at 2.22 Å (6 O)", "atoms_within_3.5_Å_of_the_moving_O_xyz": "O 0.00 0.00 0.00; O 1.68 0.57 -0.72; O -1.72 -0.80 0.66; In 1.72 -1.28 0.30; In -1.84 1.02 -0.70; O 1.25 -0.36 2.42; O -0.83 0.37 -2.60; In -0.60 -1.45 2.42; O 1.06 -2.53 -1.29; O -0.85 2.82 -0.96; O 0.59 -2.79 1.35; In 1.21 1.10 -2.77; O -2.24 2.03 1.16; In 0.85 1.64 2.69; In -0.48 -1.80 -2.70", "imaginary_wavenumber_cm⁻¹": 324}, "end": {"it_is": "a peroxide ion", "bonds": ["O–O at 1.509 Å"], "its_anions": [{"atom": "O", "its_metals_(and_how_many_O_each_has)": "In at 2.23 Å (6 O), In at 2.24 Å (6 O), In at 2.26 Å (6 O)", "Bader_charge_e": -0.75}, {"atom": "O", "its_metals_(and_how_many_O_each_has)": "In at 2.18 Å (6 O), In at 2.38 Å (6 O)", "Bader_charge_e": -0.69}]}, "end_over_the_start_eV": {"r²SCAN": 0.64, "HSE06": 0.78, "DD-PBE0": 0.77, "HISS": 0.93, "HSE06, relaxed": 0.73}, "barrier_eV": {"r²SCAN": 1.2, "HSE06": 1.66, "DD-PBE0": 1.66, "HISS": 2.07, "HSE06, relaxed": 1.64}, "barrier's_range_across_methods": {"eV": 0.87, "percent_of_their_mean": 53}, "zero-point_change_eV": -0.06, "rates": {"100 °C": {"prefactor_THz": 110.0, "log10_of_the_rate_per_second": {"r²SCAN": -2.1, "HSE06": -8.4, "DD-PBE0": -8.4, "HISS": -13.9, "HSE06, relaxed": -8.2}, "range_in_decades": 11.8}, "250 °C": {"prefactor_THz": 80.0, "log10_of_the_rate_per_second": {"r²SCAN": 2.4, "HSE06": -2.1, "DD-PBE0": -2.1, "HISS": -6.0, "HSE06, relaxed": -1.9}, "range_in_decades": 8.4}, "400 °C": {"prefactor_THz": 70.0, "log10_of_the_rate_per_second": {"r²SCAN": 4.9, "HSE06": 1.4, "DD-PBE0": 1.4, "HISS": -1.6, "HSE06, relaxed": 1.5}, "range_in_decades": 6.5}}}], "barriers_of_the_other_hops_that_were_found,_in_r²SCAN_at_the_lower_cutoff_eV": [1.49, 1.58, 1.66, 1.68, 1.82], "notes": ["In r²SCAN, HSE06, DD-PBE0, HISS and relaxed HSE06, another charge's lowest form lies under the top of every hop that was found, so it may sooner change its charge in a film that has free electrons. Doing so in place may take more."]}], "note_on_the_runs": "A run of rough relaxations has up to four, with the time of all and the steps of the longest.", "run_times": ["rough r²SCAN relaxations of a search, in our DFT code, 21 runs (175 atoms): 307 to 2,455 s each on 4 vCPUs (AMD EPYC, Intel Xeon).", "rough r²SCAN bands, with their saddles and descents, in our DFT code, 44 runs (175 atoms): 178 to 4,359 s each on 4 vCPUs (AMD EPYC, AMD EPYC 9755, Intel Xeon).", "r²SCAN saddle search and single point, in our DFT code, 3 runs (175 atoms): 471 to 780 s each on 8 vCPUs (Intel Xeon).", "single points in HSE06, DD-PBE0, HISS, with the search for lower states, in our DFT code, 6 runs (175 atoms): 39 to 61 s each on one H100.", "HSE06 saddle search and single point, in our DFT code, 3 runs (175 atoms): 33 to 36 s each on one H100.", "r²SCAN relaxation and single point, in our DFT code, 3 runs (175 atoms): 171 to 339 s each on 8 vCPUs (AMD EPYC, Intel Xeon).", "HSE06 relaxation and single point, in our DFT code, 3 runs (175 atoms): 22 to 24 s each on one H100.", "the whole cell's rough r²SCAN force constants, by finite differences, in our DFT code, 7 runs (175 atoms): 207 to 283 s each on one H100.", "single points in r²SCAN, HSE06, DD-PBE0, HISS, with the search for lower states, in our DFT code, 4 runs (175 atoms): 41 to 42 s each on one H100."]}